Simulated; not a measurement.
{"material": "Fd-3m LuIr₂(111) on R-3c Al₂O₃(01-12)", "family": "metals on semiconductors and insulators", "design": {"substrate": "Al2O3", "film": "LuIr2", "fit": 1}, "method": "One abrupt interface between two stoichiometric slabs in vacuum, at 0 K, with the film strained to the substrate. Indices are on the axes of each space group's standard setting. Each crystal was relaxed beforehand in r²SCAN+rVV10 in VASP. The learned potential PET-MAD ranked its faces and endings, and with D3 chose the arrangement, and but for magnetic metals and some other magnets set the film's thinning and inner displacements and each slab's far face, which DFT holds as they are. r²SCAN+rVV10 in our DFT code (PAW, 480 eV, dipole correction) relaxed up to 6 Å on each side of the interface, and the same atoms of each slab alone, for up to three pairs of endings. The values are those of the pair with the highest work of separation less the cost of its two cuts, which is the potential's less what the bare slabs gain in DFT. Band edges are those of the unstrained bulk crystals in HSE06, plus any spin–orbit shift from r²SCAN in VASP, lined up by the atoms' potentials in each slab's middle, and followed to the interface along any field there.", "check_against_measurements": {"summary": "The barriers were compared with published measurements on 249 pairs, whatever face was measured and with a pair's two barriers related by its measured gap, and were 0.45 eV off for electrons and 0.53 for holes (root mean square), with the largest misses on wide gaps. Their differences between two substrates under one metal beat predicting none, though for electrons only narrowly without the gaps of over 5 eV, but those between two metals on one substrate didn't: they were 0.44 eV off against 0.38, though 70% of those measured at 0.2 eV or more had the right sign. The works were compared with those of 62 pairs, mostly from liquid drops on ceramics or glass and then raised by 28% (the median by which the solid metals' calculated surface energies exceed their liquids' measured surface tensions), and were 0.76 J/m² too high on average, most of all on nitrides, SiC and diamond, and their differences were worse than predicting none (1.04 against 0.54 J/m²). The dipole is unchecked. Where two metals' barriers were calculated to differ by 0.65 eV or more, the measured difference was typically a third of that, so a ranking of metals is the calculation's, and may not hold in real contacts. The 25 electron barriers that were calculated at 0.6 eV or less, with 1.5 eV or more for holes, were 0.5 eV too low on average. About a fifth of the library was added after this comparison: most of its magnets, ordered alloys and semimetals, every crystal of over 24 atoms, and those with Pr, Nd or a noble gas. Eleven electron barriers with those metals, seven of them Cr's, were then 0.77 eV off, or 0.43 without Cr on BN, which was 2.2 eV too low. Three more were stopped unfinished.", "properties": {"electron barrier": {"bar": "missed, with an error in a change of substrate of 0.63 eV, against a bar of 0.40 and 1.31 for predicting no change", "least_change_taken_as_resolved": "0.65 eV"}, "hole barrier": {"bar": "missed, with an error in a change of substrate of 0.80 eV, against a bar of 0.40 and 1.71 for predicting no change", "least_change_taken_as_resolved": "0.8 eV"}}, "failed": {"a barrier's change between two metals on one substrate": "an error of 0.44 eV, against a bar of 0.40 and 0.38 for predicting no change", "work of separation": "an error in a change of 1.04 J/m², against a bar of 0.45 and 0.54 for predicting no change"}}, "known_limit": "Against measurements of liquid metals on crystals with a gap, this method's works of separation did worse than predicting no change. They are those of ideal, clean faces, and can be many times the measured ones, above all on diamond, SiC and nitrides. Where our DFT code holds a lanthanide's 4f shell in the core, it uses pslibrary's PAW files with an added f projector. That projector was set by agreement with VASP, so a repeat in VASP isn't wholly independent. Our DFT code often warns that a k-mesh, which is shifted off Γ, lacks the crystal's symmetry. For 107 bulk crystals with that warning, the HSE06 gaps were within 0.1 eV of VASP's. Its effect on the slabs is untested.", "warnings": ["The 4f electrons of Lu are held in the core, as for a trivalent atom, by pslibrary's PAW files with an added f projector that was set by agreement with VASP.", "Nothing tests how far the two crystals would react in time, or whether this interface could be grown. Other faces, endings or oxygen contents can give very different values."], "substrate": {"formula": "Al2O3", "space_group": "R-3c", "lattice_lengths_A": [4.749, 4.749, 12.952], "face": "(01-12)", "cells_in_the_ending": 1, "outer_planes_before_relaxing": "O₂, Al₂ at 0.4 Å, O₂ at 1.1 Å, Al₂ at 1.8 Å", "on_the_relaxed_bare_face": "each element's outermost atom lies at a depth of 0.0 Å for O and 0.4 Å for Al", "hse06_gap_eV": 8.2, "r2scan_rvv10_gap_without_spin_orbit_coupling_eV": 7.18, "spin_orbit_coupling_included": false, "bare_ionisation_energy_eV": 8.26, "bare_electron_affinity_eV": 0.06}, "film": {"formula": "LuIr2", "space_group": "Fd-3m", "lattice_lengths_A": [7.431, 7.431, 7.431], "face": "(111)", "cells_in_the_ending": 1, "outer_planes_before_relaxing": "Lu, Ir at 0.5 Å, Lu at 1.1 Å, Ir₃ at 2.7 Å", "on_the_relaxed_bare_face": "each element's outermost atom lies at a depth of 0.0 Å for Lu and 0.3 Å for Ir", "note": "The lattice lengths are the unstrained crystal's, and the bare levels the strained film's.", "bare_work_function_eV": 4.04}, "fit": "2 cells of LuIr₂(111) on 2 of Al₂O₃(01-12), with [10-1] along [01-1-1], in 48.6 Å² and 136 atoms; the film is strained by +4.4% and −2.7% in the plane and −0.1% along its normal", "values": {"electron_barrier_eV": 3.69, "hole_barrier_eV": 4.5, "work_of_separation_J_per_m2": 2.09, "shortest_distance_across_A": 2.12, "interface_dipole_eV": 0.28}, "standard_errors": {}, "definitions": {"electron_barrier_eV": "The substrate's conduction edge less the Fermi level.", "hole_barrier_eV": "The Fermi level less the substrate's valence edge.", "work_of_separation_J_per_m2": "The energy to part the interface into two relaxed slabs, with the film still strained.", "shortest_distance_across_A": "The shortest distance between an atom of the substrate and one of the film.", "interface_dipole_eV": "How far joining raises the film's levels against the substrate's, from where a common vacuum level puts them."}, "search": ["the learned potential PET-MAD, with D3's dispersion, relaxed 30 placings of 3 pairs of endings, and has a work of separation of 2.00 J/m² for this one", "Al₂O₃ ends, before relaxing and in one cell of its face, in O₂, Al₂ at 0.4 Å, O₂ at 1.1 Å, Al₂ at 1.8 Å", "LuIr₂ ends, before relaxing and in one cell of its face, in Lu, Ir at 0.5 Å, Lu at 1.1 Å, Ir₃ at 2.7 Å"], "other_endings": ["in the same DFT with LuIr₂ ending in Lu, Ir₃ at 1.6 Å, which ranks 0.41 J/m² behind: electron barrier 3.06 eV, hole barrier 5.13 eV, dipole −0.55 eV and work of separation 1.77 J/m², with a bare work function of 2.57 eV for LuIr₂ and Lu–O nearest across (its joined cell's furthest atom, of Al, moved 0.62 Å)", "in the same DFT with LuIr₂ ending in Ir₃, Lu at 1.6 Å, Ir at 2.1 Å, Lu at 2.7 Å, which ranks 0.85 J/m² behind: electron barrier 4.18 eV, hole barrier 4.01 eV, dipole +1.25 eV and work of separation 1.24 J/m², with a bare work function of 5.50 eV for LuIr₂ and Ir–O nearest across (its joined cell's furthest atom, of Ir, moved 0.32 Å)"], "bonding": "shortest distance across 2.12 Å (Lu–O, the film's atom first); contacts within 1.17 times their covalent radii and 0.7 Å of both atoms' shortest: Lu–O 12.4 per nm² at 2.12–2.81 Å, Ir–Al 8.2 per nm² at 2.65–2.98 Å, Lu–Al 4.1 per nm² at 2.75–3.40 Å", "structure": {"cell_A": [[0.0, 5.115, 0.0], [-9.498, 0.0, 0.0], [0.0, 0.0, 43.2]], "symbols": "O O Al Al O O Al Al O O O O Al Al O O Al Al O O O O Al Al O O Al Al O O O O Al Al O O Al Al O O O O Al Al O O Al Al O O O O Al Al O O Al Al O O O O Al Al O O Al Al O O O O Al Al O O Al Al O O O O Al Al O O Al Al O O O O Al Al O O Al Al O O Ir Ir Ir Lu Ir Lu Ir Ir Ir Lu Ir Lu Ir Ir Ir Lu Ir Lu Ir Ir Ir Lu Ir Lu Ir Ir Ir Lu Ir Lu Ir Ir Ir Lu Ir Lu", "substrate_atoms": 100, "positions_from_the_learned_potential_A": [[-1.61, 1.02, 7.31], [-0.77, 3.57, 7.31], [-0.13, 0.12, 7.72], [-2.24, 2.68, 7.72], [-3.3, 4.15, 8.22], [-3.82, 1.6, 8.22], [-2.39, 0.47, 9.0], [-4.73, 3.03, 9.0], [-0.73, 4.85, 9.45], [-1.64, 2.29, 9.45], [-4.01, 3.12, 10.73], [-3.11, 0.56, 10.73], [-2.37, 2.35, 11.11], [-0.0, 4.91, 11.11], [-0.92, 1.23, 11.82], [-1.45, 3.79, 11.82], [-4.75, 2.68, 12.53], [-2.37, 0.12, 12.53], [-3.1, 1.91, 12.88], [-4.02, 4.47, 12.88], [-1.65, 0.21, 14.23], [-0.73, 2.76, 14.23], [-0.0, 4.55, 14.58], [-2.37, 2.0, 14.58], [-3.29, 3.44, 15.29], [-3.83, 0.88, 15.29], [-2.37, 4.88, 16.0], [-4.75, 2.32, 16.0], [-0.73, 4.11, 16.35], [-1.65, 1.56, 16.35], [-4.02, 2.41, 17.7], [-3.1, 4.97, 17.7], [-2.37, 1.64, 18.06], [-0.0, 4.2, 18.06], [-0.92, 0.52, 18.76], [-1.46, 3.08, 18.77], [-4.74, 1.99, 19.48], [-2.37, 4.53, 19.48], [-3.12, 1.19, 19.87], [-4.02, 3.78, 19.83], [-1.68, 4.57, 21.19], [-0.72, 1.97, 21.15], [-0.02, 3.75, 21.52], [-2.37, 1.23, 21.58], [-3.3, 2.75, 22.2], [-3.86, 0.2, 22.42], [-2.32, 4.08, 23.06], [-4.75, 1.89, 22.96], [-0.7, 3.23, 23.21], [-1.59, 0.69, 23.36], [-6.36, 1.02, 7.31], [-5.51, 3.57, 7.31], [-4.88, 0.12, 7.72], [-6.99, 2.68, 7.72], [-8.05, 4.15, 8.22], [-8.57, 1.6, 8.22], [-7.14, 0.47, 9.0], [-9.48, 3.03, 9.0], [-5.48, 4.85, 9.45], [-6.39, 2.29, 9.45], [-8.76, 3.12, 10.73], [-7.86, 0.56, 10.73], [-7.12, 2.35, 11.11], [-4.75, 4.91, 11.11], [-5.67, 1.23, 11.82], [-6.2, 3.79, 11.82], [-9.5, 2.68, 12.53], [-7.12, 0.12, 12.53], [-7.85, 1.91, 12.88], [-8.77, 4.47, 12.88], [-6.4, 0.21, 14.23], [-5.48, 2.76, 14.23], [-4.75, 4.55, 14.58], [-7.12, 2.0, 14.58], [-8.04, 3.44, 15.29], [-8.58, 0.88, 15.29], [-7.12, 4.88, 16.0], [-9.5, 2.32, 16.0], [-5.48, 4.11, 16.35], [-6.4, 1.56, 16.35], [-8.77, 2.41, 17.7], [-7.85, 4.97, 17.7], [-7.12, 1.64, 18.06], [-4.75, 4.2, 18.06], [-5.66, 0.54, 18.77], [-6.2, 3.09, 18.77], [-0.0, 1.95, 19.45], [-7.13, 4.54, 19.47], [-7.84, 1.21, 19.82], [-8.77, 3.74, 19.83], [-6.38, 4.69, 21.16], [-5.48, 2.13, 21.18], [-4.76, 3.96, 21.51], [-7.09, 1.32, 21.51], [-8.03, 2.69, 22.28], [-8.55, 0.11, 22.13], [-7.21, 4.24, 23.0], [-9.48, 1.44, 22.93], [-5.59, 3.5, 23.32], [-6.28, 0.91, 23.39], [-7.33, 4.15, 35.89], [-7.33, 1.55, 35.88], [-4.86, 2.84, 35.82], [-4.94, 0.29, 34.56], [-6.51, 2.86, 33.81], [-8.06, 0.29, 33.34], [-5.67, 1.56, 31.76], [-5.65, 4.14, 31.76], [-8.06, 2.85, 31.74], [-8.03, 0.3, 30.14], [-4.86, 0.26, 29.58], [-6.36, 2.83, 29.12], [-4.04, 3.94, 27.54], [-3.89, 1.4, 27.44], [-6.34, 0.19, 27.37], [-6.29, 2.62, 25.91], [-8.05, 0.37, 25.23], [-4.79, 5.0, 24.84], [-2.58, 1.59, 35.89], [-2.58, 4.11, 35.88], [-0.11, 0.29, 35.82], [-0.19, 2.85, 34.56], [-1.76, 0.3, 33.81], [-3.31, 2.85, 33.34], [-0.92, 4.12, 31.76], [-0.91, 1.58, 31.76], [-3.31, 0.3, 31.74], [-3.28, 2.85, 30.14], [-0.12, 2.9, 29.6], [-1.65, 0.31, 29.06], [-8.49, 1.76, 27.56], [-8.86, 4.37, 27.57], [-1.63, 2.85, 27.46], [-1.65, 0.49, 25.72], [-3.24, 2.82, 25.26], [-9.42, 3.13, 25.2]], "relaxed_positions_A": [[-1.61, 1.02, 7.31], [-0.77, 3.57, 7.31], [-0.13, 0.12, 7.72], [-2.24, 2.68, 7.72], [-3.3, 4.15, 8.22], [-3.82, 1.6, 8.22], [-2.39, 0.47, 9.0], [-4.73, 3.03, 9.0], [-0.73, 4.85, 9.45], [-1.64, 2.29, 9.45], [-4.01, 3.12, 10.73], [-3.11, 0.56, 10.73], [-2.37, 2.35, 11.11], [-0.0, 4.91, 11.11], [-0.92, 1.23, 11.82], [-1.45, 3.79, 11.82], [-4.75, 2.68, 12.53], [-2.37, 0.12, 12.53], [-3.1, 1.91, 12.88], [-4.02, 4.47, 12.88], [-1.65, 0.21, 14.23], [-0.73, 2.76, 14.23], [0.0, 4.55, 14.58], [-2.37, 2.0, 14.58], [-3.29, 3.44, 15.29], [-3.83, 0.88, 15.29], [-2.37, 4.88, 16.0], [-4.75, 2.32, 16.0], [-0.73, 4.11, 16.35], [-1.65, 1.56, 16.35], [-4.02, 2.41, 17.7], [-3.1, 4.97, 17.7], [-2.37, 1.64, 18.06], [0.0, 4.2, 18.06], [-0.92, 0.52, 18.76], [-1.46, 3.08, 18.77], [-4.74, 1.98, 19.48], [-2.37, 4.53, 19.48], [-3.11, 1.19, 19.86], [-4.02, 3.79, 19.82], [-1.67, 4.58, 21.19], [-0.73, 1.97, 21.16], [-0.03, 3.76, 21.52], [-2.38, 1.22, 21.58], [-3.29, 2.75, 22.17], [-3.86, 0.21, 22.4], [-2.35, 4.06, 23.08], [-4.73, 1.9, 22.97], [-0.7, 3.24, 23.22], [-1.6, 0.7, 23.4], [-6.36, 1.02, 7.31], [-5.51, 3.57, 7.31], [-4.88, 0.12, 7.72], [-6.99, 2.68, 7.72], [-8.05, 4.15, 8.22], [-8.57, 1.6, 8.22], [-7.14, 0.47, 9.0], [-9.48, 3.03, 9.0], [-5.48, 4.85, 9.45], [-6.39, 2.29, 9.45], [-8.76, 3.12, 10.73], [-7.86, 0.56, 10.73], [-7.12, 2.35, 11.11], [-4.75, 4.91, 11.11], [-5.67, 1.23, 11.82], [-6.2, 3.79, 11.82], [-9.5, 2.68, 12.53], [-7.12, 0.12, 12.53], [-7.85, 1.91, 12.88], [-8.77, 4.47, 12.88], [-6.4, 0.21, 14.23], [-5.48, 2.76, 14.23], [-4.75, 4.55, 14.58], [-7.12, 2.0, 14.58], [-8.04, 3.44, 15.29], [-8.58, 0.88, 15.29], [-7.12, 4.88, 16.0], [-9.5, 2.32, 16.0], [-5.48, 4.11, 16.35], [-6.4, 1.56, 16.35], [-8.77, 2.41, 17.7], [-7.85, 4.97, 17.7], [-7.12, 1.64, 18.06], [-4.75, 4.2, 18.06], [-5.66, 0.54, 18.76], [-6.2, 3.1, 18.77], [0.0, 1.95, 19.46], [-7.13, 4.54, 19.48], [-7.84, 1.21, 19.82], [-8.77, 3.74, 19.83], [-6.38, 4.68, 21.17], [-5.47, 2.13, 21.19], [-4.76, 3.95, 21.5], [-7.08, 1.31, 21.52], [-8.02, 2.68, 22.29], [-8.55, 0.11, 22.14], [-7.22, 4.24, 23.02], [-9.48, 1.44, 22.92], [-5.59, 3.5, 23.34], [-6.25, 0.91, 23.41], [-7.33, 4.15, 35.89], [-7.33, 1.56, 35.88], [-4.86, 2.85, 35.82], [-4.93, 0.3, 34.56], [-6.5, 2.86, 33.81], [-8.06, 0.3, 33.34], [-5.66, 1.57, 31.76], [-5.65, 4.14, 31.76], [-8.06, 2.86, 31.74], [-8.03, 0.3, 30.14], [-4.83, 0.23, 29.56], [-6.35, 2.82, 29.13], [-4.04, 3.96, 27.5], [-3.92, 1.41, 27.41], [-6.36, 0.2, 27.41], [-6.3, 2.59, 25.9], [-8.06, 0.32, 25.28], [-4.82, 5.0, 24.83], [-2.58, 1.6, 35.89], [-2.58, 4.12, 35.88], [-0.11, 0.29, 35.82], [-0.18, 2.85, 34.56], [-1.75, 0.31, 33.81], [-3.31, 2.85, 33.34], [-0.92, 4.12, 31.76], [-0.9, 1.59, 31.76], [-3.31, 0.3, 31.74], [-3.28, 2.86, 30.14], [-0.11, 2.94, 29.58], [-1.65, 0.34, 29.07], [-8.51, 1.75, 27.57], [-8.86, 4.35, 27.53], [-1.66, 2.85, 27.49], [-1.68, 0.47, 25.7], [-3.21, 2.88, 25.3], [-9.46, 3.1, 25.21]], "largest_force_eV_per_A": 0.07}, "run_times": ["structure search with the learned potential PET-MAD and D3 (136 atoms): 299 s on 16 vCPUs (Intel Xeon).", "r²SCAN+rVV10 potentials and edges of a bulk crystal in our DFT code (10 atoms): 8 s on 16 vCPUs (AMD EPYC).", "HSE06 band edges of a bulk crystal in our DFT code (10 atoms): 20 s on 16 vCPUs (Intel Xeon).", "r²SCAN+rVV10 relaxation of a slab in our DFT code, 6 runs (36 to 136 atoms): 193 to 3,659 s each on 16 vCPUs (AMD EPYC, Intel Xeon).", "r²SCAN+rVV10 single point of a slab in our DFT code, 6 runs (36 to 136 atoms): 87 to 959 s each on 16 vCPUs (AMD EPYC, Intel Xeon).", "r²SCAN+rVV10 relaxation of a slab in our DFT code (100 atoms): 65 s on 16 vCPUs (AMD EPYC).", "r²SCAN+rVV10 single point of a slab in our DFT code (100 atoms): 80 s on 16 vCPUs (AMD EPYC)."]}